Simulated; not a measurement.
{"material": "Fm-3m K₂Se(110) on I-42d CuBS₂(101)", "family": "junctions of semiconductors and insulators", "design": {"substrate": "CuBS2", "film": "K2Se", "fit": 1}, "method": "One abrupt interface between two stoichiometric slabs in vacuum, at 0 K, with the film strained to the substrate. Indices are on the axes of each space group's standard setting. Each crystal was relaxed beforehand in r²SCAN+rVV10 in VASP. The learned potential PET-MAD ranked its faces and endings, and with D3 chose the arrangement, and but for magnetic metals and some other magnets set the film's thinning and inner displacements and each slab's far face, which DFT holds as they are. r²SCAN+rVV10 in our DFT code (PAW, 480 eV, dipole correction) relaxed up to 6 Å on each side of the interface, and the same atoms of each slab alone, for up to three pairs of endings. The values are those of the pair with the highest work of separation less the cost of its two cuts, which is the potential's less what the bare slabs gain in DFT. Band edges are those of the unstrained bulk crystals in HSE06, plus any spin–orbit shift from r²SCAN in VASP, lined up by the atoms' potentials in each slab's middle, and followed to the interface along any field there.", "check_against_measurements": {"summary": "The valence offsets were compared with published measurements on 103 pairs, whatever face was measured, and the conduction offsets on 40, many of them derived from measured gaps. They were 0.91 and 0.93 eV off (root mean square). Half of the valence offsets were within 0.38 eV, but 19 missed by over 1 eV, and the worst by 3.9 eV. Sorted afterwards, those with a face that is said to be made neutral by a partly filled plane, or with a warning of a field, did no better than predicting no change, and those with a gap of over 6 eV were about 1.2 eV off. The work and the dipole are unchecked. About a fifth of the library was added after this comparison: most of its magnets, ordered alloys and semimetals, every crystal of over 24 atoms, and those with Pr, Nd or a noble gas.", "properties": {"valence offset": {"bar": "missed, with a mean error in a change of 0.92 eV, against a bar of 0.35 and 1.76 for predicting no change", "least_change_taken_as_resolved": "0.95 eV"}, "conduction offset": {"bar": "missed, with a mean error in a change of 0.70 eV, against a bar of 0.35 and 1.42 for predicting no change", "least_change_taken_as_resolved": "0.95 eV"}}}, "known_limit": "Our DFT code often warns that a k-mesh, which is shifted off Γ, lacks the crystal's symmetry. For 107 bulk crystals with that warning, the HSE06 gaps were within 0.1 eV of VASP's. Its effect on the slabs is untested.", "warnings": ["Nothing tests how far the two crystals would react in time, or whether this interface could be grown. Other faces, endings or oxygen contents can give very different values."], "substrate": {"formula": "CuBS2", "space_group": "I-42d", "lattice_lengths_A": [4.974, 4.974, 9.012], "face": "(101)", "cells_in_the_ending": 1, "outer_planes_before_relaxing": "Cu, S at 0.5 Å, Cu at 1.1 Å, S at 1.9 Å", "on_the_relaxed_bare_face": "each element's outermost atom lies at a depth of 0.0 Å for S, 0.1 Å for Cu and 1.8 Å for B", "hse06_gap_eV": 2.74, "r2scan_rvv10_gap_without_spin_orbit_coupling_eV": 1.91, "spin_orbit_coupling_included": true, "bare_ionisation_energy_eV": 5.6, "bare_electron_affinity_eV": 2.87}, "film": {"formula": "K2Se", "space_group": "Fm-3m", "lattice_lengths_A": [7.636, 7.636, 7.636], "face": "(110)", "cells_in_the_ending": 1, "outer_planes_before_relaxing": "K₂Se, K₂Se at 2.7 Å", "on_the_relaxed_bare_face": "each element's outermost atom lies at a depth of 0.0 Å for K and 0.2 Å for Se", "note": "The lattice lengths are the unstrained crystal's, and the bare levels the strained film's.", "hse06_gap_eV": 2.96, "r2scan_rvv10_gap_without_spin_orbit_coupling_eV": 2.48, "spin_orbit_coupling_included": true, "bare_ionisation_energy_eV": 4.36, "bare_electron_affinity_eV": 1.4}, "fit": "2 cells of K₂Se(110) on 3 of CuBS₂(101), with [1-12] along [1-3-1], in 76.8 Å² and 162 atoms; the film is strained by −2.3% and −4.7% in the plane and +3.2% along its normal", "values": {"valence_offset_eV": -0.31, "conduction_offset_eV": -0.08, "work_of_separation_J_per_m2": 0.74, "shortest_distance_across_A": 2.35, "interface_dipole_eV": -1.55, "alignment": "between types I and II, as the two conduction edges are nearly level"}, "standard_errors": {}, "definitions": {"valence_offset_eV": "The film's valence edge less the substrate's.", "conduction_offset_eV": "The film's conduction edge less the substrate's.", "work_of_separation_J_per_m2": "The energy to part the interface into two relaxed slabs, with the film still strained.", "shortest_distance_across_A": "The shortest distance between an atom of the substrate and one of the film.", "interface_dipole_eV": "How far joining raises the film's levels against the substrate's, from where a common vacuum level puts them."}, "search": ["the learned potential PET-MAD, with D3's dispersion, relaxed 32 placings of 2 pairs of endings, and has a work of separation of 0.83 J/m² for this one", "CuBS₂ ends, before relaxing and in one cell of its face, in Cu, S at 0.5 Å, Cu at 1.1 Å, S at 1.9 Å", "K₂Se ends, before relaxing and in one cell of its face, in K₂Se, K₂Se at 2.7 Å"], "other_endings": ["in the same DFT with CuBS₂ ending in S, B at 0.3 Å, S at 0.9 Å, B at 1.4 Å, which ranks 0.23 J/m² behind: valence offset +0.02 eV, conduction offset +0.24 eV, dipole −2.00 eV and work of separation 0.51 J/m², with a bare ionisation energy of 6.38 eV for CuBS₂ and Se–B nearest across (its joined cell's furthest atom, of Se, moved 0.71 Å)"], "bonding": "shortest distance across 2.35 Å (Se–Cu, the film's atom first); contacts within 1.17 times their covalent radii and 0.7 Å of both atoms' shortest: Se–Cu 2.6 per nm² at 2.35 Å, K–S 6.5 per nm² at 2.95–3.57 Å, K–Cu 2.6 per nm² at 3.38–3.49 Å", "structure": {"cell_A": [[7.462, 5.147, 0.0], [-7.462, 5.147, 0.0], [0.0, 0.0, 53.76]], "symbols": "S B S B S Cu S Cu S B S B S Cu S Cu S B S B S Cu S Cu S B S B S Cu S Cu S B S B S Cu S Cu S B S B S Cu S Cu S B S B S Cu S Cu S B S B S Cu S Cu S B S B S Cu S Cu S B S B S Cu S Cu S B S B S Cu S Cu S B S B S Cu S Cu S B S B S Cu S Cu S B S B S Cu S Cu S B S B S Cu S Cu K K Se K K Se K K Se K K Se K K Se K K Se K K Se K K Se K K Se K K Se K K Se K K Se K K Se K K Se", "substrate_atoms": 120, "positions_from_the_learned_potential_A": [[-3.76, 3.15, 7.03], [-4.71, 4.5, 7.84], [0.98, 6.21, 7.66], [-0.02, 7.71, 8.33], [1.17, 9.3, 8.67], [2.42, 5.88, 9.4], [-0.97, 7.39, 9.99], [-4.97, 3.86, 10.48], [1.24, 5.57, 11.3], [-0.0, 7.02, 11.61], [0.98, 8.61, 12.15], [0.0, 10.2, 12.69], [-1.24, 6.52, 13.01], [2.49, 8.23, 13.78], [-3.47, 4.67, 14.33], [0.0, 6.26, 14.87], [1.24, 7.97, 15.65], [-0.0, 9.43, 15.96], [-1.51, 5.87, 16.51], [2.49, 7.46, 17.05], [-3.73, 3.77, 17.36], [0.0, 5.49, 18.14], [1.51, 7.07, 18.68], [0.0, 8.66, 19.23], [-1.24, 5.23, 20.0], [2.49, 6.69, 20.32], [-3.99, 3.13, 20.86], [-4.97, 4.72, 21.4], [1.24, 6.18, 21.72], [0.0, 7.89, 22.49], [-5.95, 4.32, 23.05], [2.49, 5.93, 23.59], [-1.27, 7.65, 24.35], [-4.96, 3.91, 24.68], [0.98, 5.52, 25.2], [-0.02, 7.11, 25.73], [1.28, 8.52, 26.09], [-2.25, 5.32, 26.5], [-0.71, 6.65, 27.47], [2.19, 7.95, 28.1], [-1.28, 8.29, 7.03], [5.24, 4.5, 7.84], [-4.0, 6.21, 7.66], [2.46, 2.56, 8.33], [3.65, 4.15, 8.67], [-2.55, 5.88, 9.4], [1.52, 2.24, 9.99], [4.98, 3.86, 10.48], [-3.73, 5.57, 11.3], [2.48, 1.87, 11.61], [3.47, 3.47, 12.15], [2.49, 5.06, 12.69], [1.24, 1.37, 13.01], [-2.49, 8.23, 13.78], [6.48, 4.67, 14.33], [-4.97, 6.26, 14.87], [3.73, 2.82, 15.65], [2.49, 4.28, 15.96], [0.98, 0.72, 16.51], [-2.49, 7.46, 17.05], [-1.24, 8.92, 17.36], [-4.97, 5.49, 18.14], [-3.47, 7.07, 18.68], [2.49, 3.51, 19.23], [-6.22, 5.23, 20.0], [-2.49, 6.69, 20.32], [-1.51, 8.28, 20.86], [4.97, 4.72, 21.4], [-3.73, 6.18, 21.72], [2.49, 2.74, 22.49], [3.99, 4.34, 23.03], [-2.5, 5.9, 23.59], [1.2, 2.46, 24.28], [4.95, 3.96, 24.66], [-4.01, 5.52, 25.22], [2.37, 1.94, 25.7], [3.59, 3.49, 26.01], [-7.2, 5.28, 26.4], [1.6, 1.58, 27.35], [-2.46, 7.76, 27.31], [1.21, 3.15, 7.03], [0.27, 4.5, 7.84], [-1.51, 1.06, 7.66], [-2.51, 2.56, 8.33], [-1.32, 4.15, 8.67], [-0.06, 0.73, 9.4], [4.0, 7.39, 9.99], [0.01, 3.86, 10.48], [6.22, 5.57, 11.3], [-2.49, 1.87, 11.61], [-1.51, 3.47, 12.15], [-2.49, 5.06, 12.69], [3.73, 6.52, 13.01], [-0.0, 3.08, 13.78], [1.51, 4.67, 14.33], [4.97, 6.26, 14.87], [-1.24, 2.82, 15.65], [-2.49, 4.28, 15.96], [3.47, 5.87, 16.51], [-0.0, 2.31, 17.05], [1.24, 3.77, 17.36], [4.97, 5.49, 18.14], [-0.98, 1.93, 18.68], [-2.49, 3.51, 19.23], [3.73, 5.23, 20.0], [-0.0, 1.54, 20.32], [0.98, 3.13, 20.86], [-0.0, 4.72, 21.4], [-1.24, 1.03, 21.72], [-2.49, 2.74, 22.49], [-0.98, 4.33, 23.06], [-0.07, 0.72, 23.62], [3.77, 7.64, 24.37], [0.01, 3.91, 24.68], [5.89, 5.53, 25.29], [-2.55, 2.01, 25.85], [-1.18, 3.41, 26.16], [2.67, 5.45, 26.62], [4.1, 6.86, 27.56], [0.14, 3.16, 28.02], [2.72, 5.68, 46.72], [6.56, 5.69, 46.73], [0.91, 3.11, 46.58], [-0.89, 8.25, 43.91], [2.73, 8.25, 43.92], [4.65, 5.68, 44.02], [2.84, 5.68, 41.18], [6.46, 5.68, 41.18], [0.92, 8.25, 41.18], [-0.89, 3.1, 38.39], [2.73, 3.1, 38.39], [4.65, 5.68, 38.39], [2.84, 5.68, 35.6], [6.46, 5.68, 35.6], [0.92, 8.25, 35.61], [-1.03, 3.05, 32.9], [2.87, 8.26, 32.9], [4.65, 5.59, 32.79], [2.89, 5.47, 30.06], [6.56, 5.56, 29.51], [1.25, 8.3, 30.21], [-4.75, 5.68, 46.72], [-0.9, 5.69, 46.73], [0.91, 8.26, 46.58], [-0.89, 3.1, 43.91], [2.73, 3.11, 43.92], [-2.82, 5.68, 44.02], [-4.62, 5.68, 41.18], [-1.01, 5.68, 41.18], [0.92, 3.1, 41.18], [-0.89, 8.25, 38.39], [2.73, 8.25, 38.39], [-2.81, 5.68, 38.39], [-4.62, 5.68, 35.6], [-1.01, 5.68, 35.6], [0.92, 3.1, 35.61], [-0.79, 8.33, 32.81], [2.67, 3.09, 32.87], [-2.8, 5.76, 32.86], [-4.49, 5.78, 29.91], [-0.84, 5.84, 30.31], [0.67, 3.17, 30.3]], "relaxed_positions_A": [[-3.76, 3.15, 7.03], [-4.71, 4.5, 7.84], [0.98, 6.21, 7.66], [-0.02, 7.71, 8.33], [1.17, 9.3, 8.67], [2.42, 5.88, 9.4], [-0.97, 7.39, 9.99], [-4.97, 3.86, 10.48], [1.24, 5.57, 11.3], [-0.0, 7.02, 11.61], [0.98, 8.61, 12.15], [0.0, 10.2, 12.69], [-1.24, 6.52, 13.01], [2.49, 8.23, 13.78], [-3.47, 4.67, 14.33], [0.0, 6.26, 14.87], [1.24, 7.97, 15.65], [0.0, 9.43, 15.96], [-1.51, 5.87, 16.51], [2.49, 7.46, 17.05], [-3.73, 3.77, 17.36], [0.0, 5.49, 18.14], [1.51, 7.07, 18.68], [0.0, 8.66, 19.23], [-1.24, 5.23, 20.0], [2.49, 6.69, 20.32], [-3.99, 3.13, 20.86], [-4.97, 4.72, 21.4], [1.24, 6.18, 21.72], [0.0, 7.89, 22.49], [-5.96, 4.32, 23.04], [2.49, 5.92, 23.6], [-1.26, 7.64, 24.33], [-4.96, 3.9, 24.67], [0.97, 5.51, 25.2], [-0.03, 7.11, 25.73], [1.27, 8.51, 26.08], [-2.28, 5.3, 26.51], [-0.72, 6.63, 27.46], [2.22, 7.94, 28.08], [-1.28, 8.29, 7.03], [5.24, 4.5, 7.84], [-4.0, 6.21, 7.66], [2.46, 2.56, 8.33], [3.65, 4.15, 8.67], [-2.55, 5.88, 9.4], [1.52, 2.24, 9.99], [4.98, 3.86, 10.48], [-3.73, 5.57, 11.3], [2.48, 1.87, 11.61], [3.47, 3.47, 12.15], [2.49, 5.06, 12.69], [1.24, 1.37, 13.01], [-2.49, 8.23, 13.78], [6.48, 4.67, 14.33], [-4.97, 6.26, 14.87], [3.73, 2.82, 15.65], [2.49, 4.28, 15.96], [0.98, 0.72, 16.51], [-2.49, 7.46, 17.05], [-1.24, 8.92, 17.36], [-4.97, 5.49, 18.14], [-3.47, 7.07, 18.68], [2.49, 3.51, 19.23], [-6.22, 5.23, 20.0], [-2.49, 6.69, 20.32], [-1.51, 8.28, 20.86], [4.97, 4.72, 21.4], [-3.73, 6.18, 21.72], [2.49, 2.74, 22.49], [3.98, 4.34, 23.03], [-2.5, 5.9, 23.6], [1.2, 2.46, 24.27], [4.95, 3.95, 24.66], [-4.01, 5.51, 25.2], [2.36, 1.93, 25.7], [3.6, 3.46, 26.01], [-7.23, 5.26, 26.42], [1.62, 1.57, 27.35], [-2.48, 7.73, 27.33], [1.21, 3.15, 7.03], [0.27, 4.5, 7.84], [-1.51, 1.06, 7.66], [-2.51, 2.56, 8.33], [-1.32, 4.15, 8.67], [-0.06, 0.73, 9.4], [4.0, 7.39, 9.99], [0.01, 3.86, 10.48], [6.22, 5.57, 11.3], [-2.49, 1.87, 11.61], [-1.51, 3.47, 12.15], [-2.49, 5.06, 12.69], [3.73, 6.52, 13.01], [0.0, 3.08, 13.78], [1.51, 4.67, 14.33], [4.97, 6.26, 14.87], [-1.24, 2.82, 15.65], [-2.49, 4.28, 15.96], [3.47, 5.87, 16.51], [0.0, 2.31, 17.05], [1.24, 3.77, 17.36], [4.97, 5.49, 18.14], [-0.98, 1.93, 18.68], [-2.49, 3.51, 19.23], [3.73, 5.23, 20.0], [0.0, 1.54, 20.32], [0.98, 3.13, 20.86], [0.0, 4.72, 21.4], [-1.24, 1.03, 21.72], [-2.49, 2.74, 22.49], [-0.99, 4.33, 23.05], [-0.07, 0.72, 23.62], [3.76, 7.63, 24.36], [-0.0, 3.91, 24.68], [5.89, 5.52, 25.28], [-2.56, 2.0, 25.85], [-1.19, 3.39, 26.16], [2.65, 5.42, 26.62], [4.11, 6.84, 27.55], [0.15, 3.16, 28.02], [2.72, 5.69, 46.76], [6.57, 5.69, 46.77], [0.92, 3.12, 46.62], [-0.88, 8.26, 43.95], [2.73, 8.26, 43.96], [4.65, 5.69, 44.06], [2.85, 5.68, 41.22], [6.46, 5.68, 41.22], [0.93, 8.26, 41.22], [-0.88, 3.11, 38.43], [2.73, 3.11, 38.43], [4.66, 5.68, 38.43], [2.85, 5.68, 35.64], [6.46, 5.68, 35.64], [0.93, 8.26, 35.65], [-1.0, 3.06, 32.93], [2.85, 8.27, 32.91], [4.66, 5.6, 32.81], [2.88, 5.51, 30.09], [6.53, 5.58, 29.58], [1.23, 8.31, 30.18], [-4.74, 5.69, 46.76], [-0.89, 5.69, 46.77], [0.92, 8.26, 46.62], [-0.88, 3.11, 43.95], [2.73, 3.11, 43.96], [-2.81, 5.69, 44.06], [-4.61, 5.68, 41.22], [-1.0, 5.68, 41.22], [0.93, 3.11, 41.22], [-0.88, 8.26, 38.43], [2.73, 8.26, 38.43], [-2.8, 5.68, 38.43], [-4.61, 5.68, 35.64], [-1.0, 5.68, 35.64], [0.93, 3.11, 35.65], [-0.78, 8.34, 32.84], [2.67, 3.1, 32.9], [-2.79, 5.77, 32.87], [-4.51, 5.81, 29.97], [-0.86, 5.85, 30.3], [0.7, 3.19, 30.3]], "largest_force_eV_per_A": 0.029}, "run_times": ["structure search with the learned potential PET-MAD and D3 (162 atoms): 333 s on 16 vCPUs (AMD EPYC).", "r²SCAN+rVV10 potentials and edges of a bulk crystal in our DFT code, 2 runs (3 to 8 atoms): 5 s each on 16 vCPUs (AMD EPYC).", "HSE06 band edges of a bulk crystal in our DFT code, 2 runs (3 to 8 atoms): 9 to 11 s each on 16 vCPUs (AMD EPYC).", "r²SCAN+rVV10 relaxation of a slab in our DFT code, 5 runs (42 to 162 atoms): 38 to 305 s each on 16 vCPUs (AMD EPYC, Intel Xeon).", "r²SCAN+rVV10 single point of a slab in our DFT code, 5 runs (42 to 162 atoms): 98 to 359 s each on 16 vCPUs (AMD EPYC, Intel Xeon)."]}